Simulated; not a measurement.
{"property": "cleavage with guests", "host": "Al", "host_structure": "fcc", "plane": "(1 1 1)", "guest": "Nb on Al sites", "coverage": "3.63 per nm², which is 1 in 4 of the plane's own cells", "series": ["The cleavage of fcc Al on (1 1 1), with guests on Al sites, 1 in 4 cells", "The cleavage of fcc Al on (1 1 1), with Nb on Al sites"], "definition": "The guests lie in an ordered sheet at the cut. The work of separation is the energy to part the crystal at a cut, per unit area, and so is the sum of the two new faces' energies. The rigid one moves the two sides apart with no atom relaxed, and the traction is its slope with the opening. The relaxed work's change for each guest is the guest's energy on the new face less that in the crystal, which is the segregation energy in Rice and Wang's theory of embrittlement. A negative one weakens the crystal. The number of guests is fixed, as in a fast fracture, and every cell is neutral. The relaxed work takes them from their lowest form in the crystal to their lowest on a face, and the rigid one parts the crystal as it has relaxed around them. The rigid values are those of one cut. The cut one layer further along, or one that leaves the guests on the other half, can be weaker. Other defects of the same atoms in the crystal, such as an interstitial guest beside a vacancy, weren't searched, and may be lower. The z axis is the plane's normal, so a slab's upper face is (1 1 1).", "method": "r²SCAN in VASP 6.6.1 (a patched build), on 28 sites that are 16.1 Å thick, in a cell of 5.64 × 5.64 Å at 60°, with about 12.5 Å of vacuum once they're apart. The learned potential PET-MAD ranked the plane's cuts, of which r²SCAN's lowest was taken, and searched the clean faces for a reconstruction in this cell. It then relaxed the guest from the faces' outermost Al sites, and from each sort of Al site in the crystal, in 22 relaxations. r²SCAN relaxed the lowest forms, and every value and structure here is DFT's. In the crystal the plane's lattice and the cell's lean were held, and its height relaxed on the coarser mesh, so the traction at no opening isn't quite zero. Moments were tried with the guest in the crystal and on a face. Proposed forms in which a layer peels off, or a whole dense plane of a clean face slides onto other sites, were left out, since in a metastable crystal they begin another phase. The slab's middle, with 4 of its atoms, was held as in the crystal. The rest was relaxed on 48 k-points, and the energy is on 121 k-points, with Methfessel–Paxton smearing of 0.4 eV and, where its faces differ, a dipole correction. A relaxation had that only if the slab has a gap and its two vacuum levels differ by over 1 eV. The closed cell has the same points in the plane, and its cut was opened by lengthening its third vector, with fewer points along that as it opens, which can move the curve's tail by up to 3% of the work. All values are from plane waves to 600 eV and the PAW datasets Al and Nb_sv_GW. Stresses were corrected for the basis's Pulay stress. The clean cells were run without spin. PBEsol, RPBE and r²SCAN+rVV10 repeated the key energies, and the traction at r²SCAN's peak, as single points on its structures, strained to their own lattices, but for r²SCAN+rVV10, which is on r²SCAN's. The other functionals had the starting moments of r²SCAN's magnetic states, and tried no others. Bader's charges are from critic2. Neighbours are listed out to 3.44 Å, or to 1.22 times the nearest one's distance if that is more, and gaps are those on the k-mesh. There is no spin–orbit coupling, zero-point motion or temperature.", "known_errors": "On the cases calculated so far, the main method missed its check against published measurements, most of them taken from abstracts or at second hand: against solutes' measured enthalpies of segregation to elements' surfaces, the sign was right in 63 of 69. The size was off by 85% (0.33 eV) at the median of 30, and typically 1.7 times the measured one, and the order was right in 87% of the pairs whose measurements differ by over 30%. In a few tests, a finer k-mesh, a thicker slab or single points in a second code, our DFT code, moved a guest's change in the relaxed work by about 0.01 eV, or under 1% of its cell's work. A harder search of 9 random cases moved none by over 0.01 eV. Those forms are included, but a face, or a guest on a site, may have a lower one too. The changes in the rigid work and the traction depend far more on the guest's form, and on how it lies to the cut: with N in AlN, two equally low forms give the first as 0.0 and −1.0 eV. ", "change_in_the_relaxed_work_eV_per_guest": {"r2SCAN": 0.3, "PBEsol": 0.45, "RPBE": 0.37, "r2SCAN+rVV10": 0.34}, "agreement_on_that_change": "The methods agree on the sign. They span 0.15 eV, or 41% of their mean size.", "change_in_the_relaxed_work_percent": {"r2SCAN": 9.2, "PBEsol": 13.2, "RPBE": 13.6, "r2SCAN+rVV10": 8.9}, "change_in_the_rigid_work_eV_per_guest": {"r2SCAN": 0.5, "PBEsol": 0.68, "RPBE": 0.57, "r2SCAN+rVV10": 0.55}, "change_in_the_peak_traction_percent": {"r2SCAN": 13.0, "PBEsol": 22.9, "RPBE": 20.4, "r2SCAN+rVV10": 13.5}, "agreement_on_the_traction's_change": "The methods agree on the sign. They span 9.9 percentage points, or 57% of their mean size.", "relaxed_work_of_separation_J_per_m2": {"with_guests": {"r2SCAN": 2.06, "PBEsol": 2.21, "RPBE": 1.72, "r2SCAN+rVV10": 2.4}, "clean": {"r2SCAN": 1.89, "PBEsol": 1.954, "RPBE": 1.514, "r2SCAN+rVV10": 2.2}}, "peak_traction_GPa": {"with_guests": {"r2SCAN": 15.4, "PBEsol": 14.9, "RPBE": 13.0, "r2SCAN+rVV10": 15.9}, "clean": {"r2SCAN": 13.6, "PBEsol": 12.1, "RPBE": 10.8, "r2SCAN+rVV10": 14.0}}, "cut": {"bonds_broken_in_the_cell": "12 Al–Al of 2.82 Å", "outermost_atoms": "4 Al on both faces", "gap_between_its_atomic_planes_ang": 2.3}, "perfect_crystal_r2SCAN": {"space_group": "Fm-3m (225)", "conventional_cell_to_which_the_indices_refer": {"a_ang": 3.988}, "atoms": [{"element": "Al", "neighbours_ang": "12 Al at 2.820", "bader_charge_e": 0.0}]}, "guest_in_the_crystal_r2SCAN": {"distance_from_the_cut's_middle_ang": 1.16, "neighbours_ang": "6 Al at 2.820, 6 Al at 2.832", "bader_charge_e": -0.19, "expansion_along_the_normal_on_the_coarser_mesh_ang": 0.03, "that_on_the_finer_mesh_estimated_from_its_remaining_stress_ang": 0.09, "starts_on_the_coarser_mesh": [{"start": "one of the search's", "ended": "as the one given"}], "structure": {"cell_ang": [[5.64, 0.0, 0.0], [2.82, 4.884, 0.0], [-2.82, -1.628, 16.147]], "atoms_ang": ["Al 1.410 0.814 1.207", "Al 2.824 1.630 3.466", "Al 4.230 2.442 5.753", "Al 5.638 3.255 8.069", "Al 7.050 4.070 10.346", "Al 8.459 4.884 12.678", "Al 2.818 3.257 1.162", "Al 4.230 4.066 3.466", "Al 5.638 4.886 5.771", "Al 7.050 5.701 8.069", "Al 8.464 6.510 10.375", "Al 9.870 7.328 12.678", "Al 11.280 8.141 14.994", "Al 4.230 0.812 1.162", "Al 5.636 1.630 3.466", "Al 7.050 2.440 5.771", "Al 8.462 3.255 8.069", "Al 9.870 4.075 10.375", "Al 11.282 4.884 12.678", "Al 12.690 5.699 14.994", "Al 5.642 3.257 1.162", "Al 7.050 4.070 3.494", "Al 8.462 4.886 5.771", "Al 9.870 5.699 8.088", "Al 11.276 6.510 10.375", "Al 12.690 7.327 12.633", "Al 14.100 8.141 14.994", "Nb 9.870 5.699 14.994"]}}, "guest_on_a_face_r2SCAN": {"face": "upper", "height_over_the_host's_outermost_atom_ang": -0.28, "neighbours_ang": "3 Al at 2.715, 6 Al at 2.833", "bader_charge_e": -0.37, "work_function_eV": {"upper_face": 4.16, "lower_face": 4.08}, "starts_on_the_coarser_mesh": [{"start": "one of the search's", "ended": "as the one given"}], "structure": {"cell_ang": [[5.64, 0.0, 0.0], [2.82, 4.884, 0.0], [0.0, 0.0, 26.3]], "atoms_ang": ["Al 1.406 0.812 6.210", "Al 2.818 1.627 8.529", "Al 4.226 2.440 10.834", "Al 5.636 3.254 13.158", "Al 7.046 4.068 15.466", "Al 8.454 4.881 17.750", "Al 2.819 3.252 6.205", "Al 4.226 4.066 8.529", "Al 5.632 4.884 10.837", "Al 7.046 5.696 13.158", "Al 8.459 6.509 15.459", "Al 9.866 7.327 17.750", "Al 11.279 8.137 20.196", "Al 4.226 0.814 6.205", "Al 5.635 1.627 8.529", "Al 7.046 2.435 10.837", "Al 8.456 3.254 13.158", "Al 9.866 4.071 15.459", "Al 11.279 4.881 17.750", "Al 12.686 5.699 20.196", "Al 5.634 3.252 6.205", "Al 7.046 4.068 8.531", "Al 8.461 4.884 10.837", "Al 9.866 5.696 13.158", "Al 11.274 6.509 15.459", "Al 12.686 7.324 17.761", "Al 14.094 8.137 20.196", "Nb 9.866 5.696 19.920"]}}, "clean_slab_r2SCAN": {"work_function_eV": 4.08, "largest_move_from_the_crystal's_sites_ang": 0.04}, "rigid_opening_with_guests_r2SCAN": {"columns": ["opening_ang", "energy_J_per_m2", "traction_GPa"], "rows": ["0 | 0.0 | -0.78", "0.25 | 0.16 | 11.8", "0.45 | 0.436 | 15.2", "0.52 | 0.543 | 15.4", "0.65 | 0.741 | 14.9", "0.9 | 1.084 | 12.4", "1.4 | 1.576 | 7.52", "2.2 | 1.964 | 2.91", "apart | 2.185 | –"]}, "rigid_opening_clean_r2SCAN": {"columns": ["opening_ang", "energy_J_per_m2", "traction_GPa"], "rows": ["0 | 0.0 | 0.33", "0.25 | 0.172 | 11.3", "0.45 | 0.427 | 13.6", "0.65 | 0.695 | 12.9", "0.9 | 0.986 | 10.3", "1.4 | 1.387 | 5.84", "2.2 | 1.692 | 2.41", "apart | 1.893 | –"]}, "run_times": ["r²SCAN relaxation of the crystal, in VASP (1 atoms): 97 s on 16 vCPUs (AMD EPYC).", "a search of cuts and their faces on the learned potential PET-MAD (7 atoms): 77 s on 16 vCPUs (AMD EPYC).", "r²SCAN relaxation of a slab, in VASP (7 atoms): 46 s on 16 vCPUs (AMD EPYC).", "r²SCAN relaxation of a slab, from a shake, in VASP (7 atoms): 198 s on 16 vCPUs (AMD EPYC).", "a search of faces in a wider cell on the learned potential PET-MAD (28 atoms): 206 s on 16 vCPUs (AMD EPYC).", "r²SCAN relaxation of a slab, in VASP, 2 runs (28 atoms): 111 to 699 s each on 32 vCPUs (AMD EPYC).", "r²SCAN relaxation of a slab, from a shake, in VASP (28 atoms): 769 s on 32 vCPUs (AMD EPYC).", "a search of a guest's sites on the learned potential PET-MAD (28 atoms): 97 s on 16 vCPUs (AMD EPYC).", "r²SCAN single point of the closed cell, in VASP, 3 runs (28 atoms): 97 to 426 s each on 32 vCPUs (AMD EPYC, Intel Xeon).", "r²SCAN single point of a slab, in VASP, 4 runs (28 atoms): 180 to 871 s each on 32 vCPUs (AMD EPYC).", "r²SCAN single point of a partly opened cut, in VASP, 13 runs (28 atoms): 197 to 567 s each on 32 vCPUs (AMD EPYC, Intel Xeon).", "PBEsol relaxation of the crystal, in VASP (1 atoms): 20 s on 16 vCPUs (AMD EPYC).", "PBEsol single point of the closed cell, in VASP, 2 runs (28 atoms): 155 to 165 s each on 32 vCPUs (AMD EPYC).", "PBEsol single point of a slab, in VASP, 4 runs (28 atoms): 73 to 146 s each on 32 vCPUs (AMD EPYC, Intel Xeon).", "PBEsol single point of a partly opened cut, in VASP, 2 runs (28 atoms): 100 to 123 s each on 32 vCPUs (AMD EPYC, Intel Xeon).", "RPBE relaxation of the crystal, in VASP (1 atoms): 23 s on 16 vCPUs (AMD EPYC).", "RPBE single point of the closed cell, in VASP, 2 runs (28 atoms): 101 to 200 s each on 32 vCPUs (AMD EPYC).", "RPBE single point of a slab, in VASP, 4 runs (28 atoms): 60 to 116 s each on 32 vCPUs (AMD EPYC, Intel Xeon).", "RPBE single point of a partly opened cut, in VASP, 2 runs (28 atoms): 137 to 157 s each on 32 vCPUs (AMD EPYC, Intel Xeon).", "r²SCAN+rVV10 single point of the closed cell, in VASP, 2 runs (28 atoms): 144 to 277 s each on 32 vCPUs (AMD EPYC, Intel Xeon).", "r²SCAN+rVV10 single point of a slab, in VASP, 4 runs (28 atoms): 183 to 506 s each on 32 vCPUs (AMD EPYC).", "r²SCAN+rVV10 single point of a partly opened cut, in VASP, 2 runs (28 atoms): 382 to 577 s each on 32 vCPUs (AMD EPYC).", "r²SCAN trial of moments, in VASP, 2 runs (28 atoms): 368 to 639 s each on 32 vCPUs (AMD EPYC).", "r²SCAN relaxation of the crystal with its guest, in VASP (28 atoms): 235 s on 32 vCPUs (AMD EPYC)."]}